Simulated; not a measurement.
{"formula": "Ca4P2Te", "space_group": "I-42d", "property": "lattice thermal conductivity", "of": {"temperature_K": 300}, "method": {"name": "the phonons' Boltzmann equation with three-phonon, four-phonon and isotope scattering, and wave-like tunnelling between branches, on forces from r²SCAN+rVV10", "program": "The DFT code, phono3py 4.13 and FourPhonon 1.3, with our own scripts for the force constants", "known_error": "In our test of r²SCAN near 300 K on 44 crystals that are bonded in three dimensions, it lay typically 13% above single crystals' measured values and 50% above polycrystals', and one in ten was off by a factor of 2."}, "notes": ["The crystal is taken as perfectly ordered, and any mixing of its elements on one kind of site, as in a solid solution, would usually lower the conductivity, and greatly if their masses differ widely.", "The conductivity is a mean over directions, for the perfect lattice as it is at 0 K, whether or not that survives to this temperature.", "The force constants were fitted to the forces in 100 randomly displaced supercells, with Born charges found by perturbation theory with r²SCAN.", "The strongest bonds set the cubic forces' share, which says little of a loosely held atom.", "The carriers' medians are weighted by the heat that each mode carries, and that of the free path needn't be the product of the other two. These medians follow whichever modes still carry the heat, so more scattering can raise them.", "Branches are counted from the lowest at each wavevector.", "The phonons' mesh has 686 wavevectors, and a listed mode's share of the heat is that of all its equivalent wavevectors together. The modes nearest Γ also stand for the longer waves that the mesh misses, so their shares, and those of the lowest frequencies, depend on the mesh.", "Tunnelling between branches is in the conductivity, and is left out of the shares of the heat and of the medians.", "Wavevectors q are in the reciprocal axes of the conventional cell.", "The values leave out spin–orbit coupling.", "The remaining notes are on the crystal's structure and ground state.", "The gap in r²SCAN+rVV10 is typically 20 to 30% too narrow, by our tests."], "values": {"conductivity_W_per_m_K": 1.9, "conductivity_by_axis_W_per_m_K": {"a": 1.8, "b": 1.8, "c": 2.2}, "isotopically_pure_conductivity_W_per_m_K": 1.9, "conductivity_in_100_nm_grains_W_per_m_K": 1.5, "conductivity_by_axis_within_one_100_nm_grain_W_per_m_K": {"a": 1.4, "b": 1.4, "c": 1.8}, "frequency_below_which_heat_is_carried_in_100_nm_grains_cm-1": {"50%": 60, "90%": 200}, "percent_of_heat_by_the_lowest_three_branches_in_100_nm_grains": 65, "lattice_thermal_diffusivity_mm2_per_s": 1.2, "isochoric_heat_capacity_MJ_per_m3_K": 1.53, "heat_carriers": {"median_free_path_nm": 17, "median_speed_km_per_s": 2.6, "median_lifetime_ps": 5.2, "percent_of_heat_capacity_that_carries_half_the_heat": 1.0}, "frequency_below_which_heat_is_carried_cm-1": {"50%": 52, "90%": 185}, "percent_of_heat_by_frequency_cm-1": {"0 to 25": 12, "25 to 50": 36, "50 to 75": 23, "75 to 100": 6, "100 to 125": 4, "125 to 150": 4, "150 to 175": 4, "175 to 200": 3, "200 to 225": 2, "225 to 250": 1, "over 250": 4}, "percent_of_heat_by_branch": {"1": 25, "2": 24, "3": 23, "4": 1, "5": 3, "6": 1, "7 to 42": 24}, "modes_that_carry_the_most_heat": [{"branch": 3, "at": "q = (1/7, 0, 1/7)", "equivalent_wavevectors": 8, "frequency_cm-1": 38, "speed_km_per_s": 4.8, "lifetime_ps": 11, "percent_of_heat": 3.5}, {"branch": 3, "at": "q = (1/7, 0, 0)", "equivalent_wavevectors": 4, "frequency_cm-1": 29, "speed_km_per_s": 5.3, "lifetime_ps": 16, "percent_of_heat": 3.4}, {"branch": 1, "at": "q = (1/7, 0, 0)", "equivalent_wavevectors": 4, "frequency_cm-1": 14, "speed_km_per_s": 2.6, "lifetime_ps": 53, "percent_of_heat": 2.7}, {"branch": 1, "at": "q = (1/7, 0, 1/7)", "equivalent_wavevectors": 8, "frequency_cm-1": 20, "speed_km_per_s": 2.6, "lifetime_ps": 28, "percent_of_heat": 2.6}, {"branch": 2, "at": "q = (1/7, 0, 0)", "equivalent_wavevectors": 4, "frequency_cm-1": 15, "speed_km_per_s": 2.7, "lifetime_ps": 42, "percent_of_heat": 2.4}, {"branch": 3, "at": "q = (1/7, 1/7, 1/7)", "equivalent_wavevectors": 8, "frequency_cm-1": 45, "speed_km_per_s": 4.6, "lifetime_ps": 9.6, "percent_of_heat": 2.3}, {"branch": 2, "at": "q = (1/7, 0, 1/7)", "equivalent_wavevectors": 8, "frequency_cm-1": 27, "speed_km_per_s": 3.4, "lifetime_ps": 15, "percent_of_heat": 2.3}, {"branch": 3, "at": "q = (1/7, 1/7, 0)", "equivalent_wavevectors": 4, "frequency_cm-1": 38, "speed_km_per_s": 4.8, "lifetime_ps": 15, "percent_of_heat": 2.3}], "heat_capacity_weighted_anharmonic_linewidth_percent_of_frequency": 2.0, "cubic_forces_at_classical_thermal_displacements_percent_of_harmonic": 17, "four_phonon_percent_of_heat_carrying_phonons_scattering": 7, "tunnelling_percent_of_conductivity": 15}, "structure": {"cell": {"a": 8.96, "c": 8.887}, "sites": [["Ca", "16e", 0.0725, 0.1725, 0.3199], ["P", "8d", 0.3721, 0.25, 0.125], ["Te", "4a", 0, 0, 0]], "relaxed_in": "r²SCAN+rVV10", "starting_structure": "a guess, made by putting other elements into another crystal's structure, and relaxing or resizing it with learned potentials"}, "ground_state": {"method": "r²SCAN+rVV10", "program": "dft", "energy_above_hull_meV_per_atom": 0, "magnetic_order": "none"}, "notes_on_the_results": {"notes": ["The conductivity would be 7% higher without four-phonon scattering, and unchanged in the relaxation-time approximation.", "Our own correction for the longest sound waves, which phono3py's mesh samples poorly, gives 10% of the conductivity.", "The grains' walls are taken to scatter every phonon. The conductivity in grains includes 0.28 W/(m K) of tunnelling, which was calculated again with the walls' scattering added to the modes' widths. The values by axis within one grain include tunnelling.", "Tunnelling isn't calculated again for the mean values without four-phonon scattering and with one isotope of each element, but is held at 0.28 W/(m K).", "By the fitted force constants, the lowest optical mode at Γ is 81 cm⁻¹, moving the atoms mostly perpendicular to c, with 68% of its kinetic energy on Te and 28% on Ca; and the lowest mode of the waves that double the cell, at q = (1/2, 0, 1/2), is 60 cm⁻¹, moving the atoms mostly perpendicular to c, with 55% of its kinetic energy on Te and 38% on Ca. A mode can be low because its atoms are heavy, so these shares needn't show which atom is held most loosely.", "A separate calculation of its harmonic spectrum, by frozen waves, found no imaginary mode at its own wavevectors."]}, "run_times": {"this_property": ["Drawing of randomly displaced supercells: 2 s on 4 vCPUs (AMD EPYC).", "r²SCAN+rVV10 single point, 104 runs: from 6 s (42 atoms, 2×2×2 k-mesh) to 43 s (70 atoms, 6 k-points) on 16 vCPUs (AMD EPYC), summing to 33 min.", "r²SCAN DFPT permittivity and Born charges with their ground state (14 atoms, 45 k-points, further k-points of its own for the field's response): 17 s on 16 vCPUs (AMD EPYC).", "phono3py and FourPhonon, phonon Boltzmann transport with three-phonon scattering and randomly sampled four-phonon processes, after a fit of force constants to given forces (14 atoms, 686 three-phonon q-points): 4.2 min on 16 vCPUs (AMD EPYC).", "Together these used 10 vCPU-hours."]}}